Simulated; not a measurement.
{"series": "Adsorption of CO on bare HfO₂", "what_changes": "its form and face", "about": "These values are gathered from the members' own records, and the series may have further members that aren't given here. A pair of members is compared in the methods that have both. The methods disagree on it if two put it in opposite orders, each by more than any stated margin, and it's otherwise too close to tell if one is within that margin. Signs are counted likewise. A percentage is null where the mean size is within the margin. Agreement between methods doesn't show that they're right.", "quantities": [{"quantity": "adsorption energy, in eV", "methods_and_checks": ["Plane-wave PAW DFT, with one adsorbate in a periodic slab's cell. A learned potential proposed the poses, r²SCAN+rVV10 relaxed the best, and the other functionals took its lowest structure, which they relaxed again on metals and left as it was elsewhere, so another form may be lower in them. Each value is for the lowest structure found in which the adsorbate stays whole, counted from the clean slab and the free adsorbate, and is negative for binding. A member that reacted in every start, or in effect in its lowest structure, is missing. Reactions weren't searched for and no barrier was calculated, so a member with no remark on a lower product may be only metastable too. Members can also differ in their cell, as each one's coverage shows, and unlike surfaces in their slab's thickness and in how fully they're ended."], "members": [{"member": "bare monoclinic HfO₂(-111)", "note": "0.8 per nm²; C bonded to the surface's Hf at 2.50 Å", "r²SCAN+rVV10": -0.62, "rev-vdW-DF2": -0.54, "RPBE-D3": -0.43, "HSE06-D3": -0.58, "ωB97M-V": -0.54}, {"member": "bare monoclinic HfO₂(001)", "note": "0.9 per nm²; O bonded to the surface's Hf at 2.10 Å, with 1 Hf–O bond of the slab opened; counted from a metastable form of the clean slab", "r²SCAN+rVV10": -1.43, "rev-vdW-DF2": -1.13, "RPBE-D3": -0.71, "HSE06-D3": -1.46, "ωB97M-V": -1.12}, {"member": "bare amorphous HfO₂", "note": "0.8 per nm²; C bonded to the surface's Hf at 2.48 Å; its class is unchecked against measurements", "r²SCAN+rVV10": -0.82, "rev-vdW-DF2": -0.72, "RPBE-D3": -0.59, "HSE06-D3": -0.75, "ωB97M-V": -0.71}], "agreement": {"margin": 0.05, "all methods": {"on_each_member's_sign": {"agree": 3, "disagree": 0}, "on_each_pair's_order": {"agree": 3, "disagree": 0}}, "rev-vdW-DF2 against r²SCAN+rVV10": {"on_each_member's_sign": {"agree": 3, "disagree": 0}, "on_each_pair's_order": {"agree": 3, "disagree": 0}, "mean_difference": 0.16, "mean_absolute_difference_as_percent_of_the_mean_size": 16.7, "mean_absolute_difference_in_changes_between_members_as_percent_of_their_mean_size": 27.2}, "RPBE-D3 against r²SCAN+rVV10": {"on_each_member's_sign": {"agree": 3, "disagree": 0}, "on_each_pair's_order": {"agree": 3, "disagree": 0}, "mean_difference": 0.38, "mean_absolute_difference_as_percent_of_the_mean_size": 39.7, "mean_absolute_difference_in_changes_between_members_as_percent_of_their_mean_size": 65.4}, "HSE06-D3 against r²SCAN+rVV10": {"on_each_member's_sign": {"agree": 3, "disagree": 0}, "on_each_pair's_order": {"agree": 3, "disagree": 0}, "mean_difference": 0.0267, "mean_absolute_difference_as_percent_of_the_mean_size": 4.9, "mean_absolute_difference_in_changes_between_members_as_percent_of_their_mean_size": 12.3}, "ωB97M-V against r²SCAN+rVV10": {"on_each_member's_sign": {"agree": 3, "disagree": 0}, "on_each_pair's_order": {"agree": 3, "disagree": 0}, "mean_difference": 0.167, "mean_absolute_difference_as_percent_of_the_mean_size": 17.4, "mean_absolute_difference_in_changes_between_members_as_percent_of_their_mean_size": 28.4}}}]}